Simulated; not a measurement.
{"formula": "Pd(AsF6)2", "space_group": "P-1", "property": "infrared spectrum", "method": {"name": "r²SCAN+rVV10, from the harmonic vibrations at Γ and the Born charges, with the response to a field in r²SCAN", "program": "dft", "known_error": "In our tests of r²SCAN on 200 measured infrared and Raman lines of 41 crystals, half of the frequencies were within 1.6% and nine in ten within 7%, soft ones worst, but no intensity was compared with a measurement."}, "notes": ["By symmetry, the optical modes are 21Ag, seen in Raman spectra alone; and 21Au, seen in infrared spectra alone.", "Only a few kinds of bond are examined in naming a mode's motion, so it may also stretch others.", "The lines are at their harmonic, transverse frequencies. Stability away from Γ wasn't calculated. Intensities are areas, averaged over directions and for a mole of the formula as it's written. A relative one has the largest as 100, and is null where symmetry forbids the line. Only the main shares of the kinetic energy are given.", "The remaining notes are on the crystal's structure and ground state.", "A crystal with this formula and space group has been made, but this one began from another, predicted structure, and needn't have the same arrangement of atoms."], "caution": "The crystal's structure or ground state is in some doubt; see the notes after the results.", "values": {"infrared_active_lines": 21, "strongest_line_cm-1": 317, "its_intensity_km_per_mol": 617, "total_intensity_km_per_mol": 3303, "highest_polar_longitudinal_frequency_cm-1": 783, "lines": [{"frequency_cm-1": 69, "symmetry": "Ag", "relative_intensity": null, "raman_active": true, "kinetic_energy": "F 69%, As 31%", "motion": "shifts AsF₆ groups"}, {"frequency_cm-1": 72, "symmetry": "Ag", "relative_intensity": null, "raman_active": true, "kinetic_energy": "F 61%, As 39%", "motion": "shifts AsF₆ groups"}, {"frequency_cm-1": 72, "symmetry": "Au", "relative_intensity": 0, "raman_active": false, "kinetic_energy": "F 79%, Pd 18%", "motion": "turns AsF₆ groups"}, {"frequency_cm-1": 91, "symmetry": "Ag", "relative_intensity": null, "raman_active": true, "kinetic_energy": "F 95%", "motion": "turns AsF₆ groups"}, {"frequency_cm-1": 102, "symmetry": "Ag", "relative_intensity": null, "raman_active": true, "kinetic_energy": "F 73%, As 27%", "motion": "shifts AsF₆ groups"}, {"frequency_cm-1": 109, "symmetry": "Au", "relative_intensity": 0, "raman_active": false, "kinetic_energy": "F 82%, Pd 15%", "motion": "turns AsF₆ groups"}, {"frequency_cm-1": 114, "symmetry": "Au", "relative_intensity": 0, "raman_active": false, "kinetic_energy": "F 95%", "motion": "turns AsF₆ groups"}, {"frequency_cm-1": 138, "symmetry": "Ag", "relative_intensity": null, "raman_active": true, "kinetic_energy": "F 91%", "motion": "turns AsF₆ groups"}, {"frequency_cm-1": 148, "symmetry": "Au", "relative_intensity": 0, "raman_active": false, "kinetic_energy": "Pd 69%, F 20%"}, {"frequency_cm-1": 174, "symmetry": "Ag", "relative_intensity": null, "raman_active": true, "kinetic_energy": "F 86%"}, {"frequency_cm-1": 195, "symmetry": "Au", "relative_intensity": 0, "raman_active": false, "kinetic_energy": "F 75%, Pd 21%", "motion": "bends AsF₆ groups"}, {"frequency_cm-1": 222, "symmetry": "Au", "relative_intensity": 3, "raman_active": false, "kinetic_energy": "F 55%, Pd 40%"}, {"frequency_cm-1": 224, "symmetry": "Ag", "relative_intensity": null, "raman_active": true, "kinetic_energy": "F 99%", "motion": "bends AsF₆ groups"}, {"frequency_cm-1": 240, "symmetry": "Au", "relative_intensity": 0, "raman_active": false, "kinetic_energy": "F 94%", "motion": "bends AsF₆ groups"}, {"frequency_cm-1": 255, "symmetry": "Ag", "relative_intensity": null, "raman_active": true, "kinetic_energy": "F 97%", "motion": "bends AsF₆ groups"}, {"frequency_cm-1": 267, "symmetry": "Ag", "relative_intensity": null, "raman_active": true, "kinetic_energy": "F 99%", "motion": "bends AsF₆ groups"}, {"frequency_cm-1": 267, "symmetry": "Au", "relative_intensity": 14, "raman_active": false, "kinetic_energy": "F 73%", "motion": "bends AsF₆ groups"}, {"frequency_cm-1": 290, "symmetry": "Au", "relative_intensity": 3, "raman_active": false, "kinetic_energy": "F 84%", "motion": "bends AsF₆ groups"}, {"frequency_cm-1": 299, "symmetry": "Ag", "relative_intensity": null, "raman_active": true, "kinetic_energy": "F 64%, As 36%", "motion": "bends AsF₆ groups"}, {"frequency_cm-1": 317, "symmetry": "Au", "relative_intensity": 100, "raman_active": false, "kinetic_energy": "F 65%, As 34%", "motion": "bends AsF₆ groups"}, {"frequency_cm-1": 329, "symmetry": "Au", "relative_intensity": 70, "raman_active": false, "kinetic_energy": "F 64%, As 35%", "motion": "bends AsF₆ groups"}, {"frequency_cm-1": 347, "symmetry": "Au", "relative_intensity": 0, "raman_active": false, "kinetic_energy": "F 97%", "motion": "bends AsF₆ groups"}, {"frequency_cm-1": 352, "symmetry": "Ag", "relative_intensity": null, "raman_active": true, "kinetic_energy": "F 96%", "motion": "bends AsF₆ groups"}, {"frequency_cm-1": 355, "symmetry": "Au", "relative_intensity": 15, "raman_active": false, "kinetic_energy": "F 84%, As 16%", "motion": "bends AsF₆ groups"}, {"frequency_cm-1": 361, "symmetry": "Ag", "relative_intensity": null, "raman_active": true, "kinetic_energy": "F 95%", "motion": "bends AsF₆ groups"}, {"frequency_cm-1": 364, "symmetry": "Ag", "relative_intensity": null, "raman_active": true, "kinetic_energy": "F 86%", "motion": "bends AsF₆ groups"}, {"frequency_cm-1": 410, "symmetry": "Ag", "relative_intensity": null, "raman_active": true, "kinetic_energy": "F 87%", "motion": "bends AsF₆ groups"}, {"frequency_cm-1": 414, "symmetry": "Ag", "relative_intensity": null, "raman_active": true, "kinetic_energy": "F 82%, As 18%", "motion": "bends AsF₆ groups"}, {"frequency_cm-1": 418, "symmetry": "Au", "relative_intensity": 5, "raman_active": false, "kinetic_energy": "F 94%", "motion": "bends AsF₆ groups"}, {"frequency_cm-1": 437, "symmetry": "Au", "relative_intensity": 21, "raman_active": false, "kinetic_energy": "F 86%"}, {"frequency_cm-1": 437, "symmetry": "Ag", "relative_intensity": null, "raman_active": true, "kinetic_energy": "F 96%", "motion": "bends AsF₆ groups"}, {"frequency_cm-1": 492, "symmetry": "Au", "relative_intensity": 48, "raman_active": false, "kinetic_energy": "F 87%", "motion": "stretches Pd–F"}, {"frequency_cm-1": 543, "symmetry": "Au", "relative_intensity": 48, "raman_active": false, "kinetic_energy": "F 90%", "motion": "stretches Pd–F"}, {"frequency_cm-1": 544, "symmetry": "Ag", "relative_intensity": null, "raman_active": true, "kinetic_energy": "F 99%", "motion": "stretches As–F antisymmetrically"}, {"frequency_cm-1": 660, "symmetry": "Au", "relative_intensity": 16, "raman_active": false, "kinetic_energy": "F 97%", "motion": "stretches As–F"}, {"frequency_cm-1": 667, "symmetry": "Ag", "relative_intensity": null, "raman_active": true, "kinetic_energy": "F 97%", "motion": "stretches As–F"}, {"frequency_cm-1": 732, "symmetry": "Au", "relative_intensity": 52, "raman_active": false, "kinetic_energy": "F 84%, As 16%", "motion": "stretches As–F"}, {"frequency_cm-1": 736, "symmetry": "Ag", "relative_intensity": null, "raman_active": true, "kinetic_energy": "F 78%, As 22%", "motion": "stretches As–F antisymmetrically"}, {"frequency_cm-1": 740, "symmetry": "Au", "relative_intensity": 76, "raman_active": false, "kinetic_energy": "F 72%, As 28%", "motion": "stretches As–F antisymmetrically"}, {"frequency_cm-1": 741, "symmetry": "Ag", "relative_intensity": null, "raman_active": true, "kinetic_energy": "F 71%, As 29%", "motion": "stretches As–F antisymmetrically"}, {"frequency_cm-1": 748, "symmetry": "Au", "relative_intensity": 61, "raman_active": false, "kinetic_energy": "F 81%, As 19%", "motion": "stretches As–F antisymmetrically"}, {"frequency_cm-1": 766, "symmetry": "Ag", "relative_intensity": null, "raman_active": true, "kinetic_energy": "F 79%, As 21%", "motion": "stretches As–F antisymmetrically"}]}, "structure": {"cell": {"a": 5.056, "b": 5.065, "c": 8.264, "alpha": 86.21, "beta": 76.09, "gamma": 68.38}, "sites": [["Pd", "1a", 0, 0, 0], ["As", "2i", 0.4746, 0.7658, 0.2693], ["F", "2i", 0.2821, 0.2011, 0.9362], ["F", "2i", 0.238, 0.7152, 0.4391], ["F", "2i", 0.2898, 0.1808, 0.6335], ["F", "2i", 0.26, 0.7094, 0.1282], ["F", "2i", 0.2783, 0.1189, 0.2596], ["F", "2i", 0.3293, 0.59, 0.7641]], "relaxed_in": "r²SCAN+rVV10", "starting_structure": "a guess, made by putting other elements into another crystal's structure, and relaxing or resizing it with learned potentials"}, "ground_state": {"method": "r²SCAN+rVV10", "program": "dft", "energy_above_hull_meV_per_atom": 46, "magnetic_order": "none"}, "notes_on_the_results": {"notes": ["The Born charges, as means over directions and each element's atoms, are 2.02 for Pd, 4.15 for As and −0.86 for F. A line's dipole needn't follow from the mean Born charges, since their principal values run from 1.07 to 2.68 for Pd and from −2.06 to −0.40 for F.", "The remaining notes are on the crystal's structure and ground state.", "The crystal lies 46 meV per atom above another structure of this formula, one from our own calculations in space group P-1 too, with much the same sites but 4% smaller in volume.", "In our tests on compounds of Rh, Ir, Pd, Pt or Au with oxygen or a halogen, so narrow a gap in r²SCAN+rVV10 was typically 45 to 65% narrower than HSE06's, which may itself be too wide."]}, "run_times": {"this_property": ["r²SCAN+rVV10 finite-difference Γ-point phonons with their ground state (15 atoms, 120 k-points): 2.9 min on 16 vCPUs (AMD EPYC).", "r²SCAN DFPT permittivity and Born charges with their ground state (15 atoms, 120 k-points, further k-points of its own for the field's response): 37 s on 16 vCPUs (Intel Xeon).", "Together these used 56 vCPU-minutes."]}}